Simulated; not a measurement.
{"material": "P4/mmm K₂PdCl₄(001) on Fm-3m K₂PtCl₆(100)", "family": "junctions of semiconductors and insulators", "design": {"substrate": "K2PtCl6", "film": "K2PdCl4", "fit": 1}, "method": "One abrupt interface between two stoichiometric slabs in vacuum, at 0 K, with the film strained to the substrate. Indices are on the axes of each space group's standard setting. Each crystal was relaxed beforehand in r²SCAN+rVV10 in VASP. The learned potential PET-MAD ranked its faces and endings, and with D3 chose the arrangement, and but for magnetic metals and some other magnets set the film's thinning and inner displacements and each slab's far face, which DFT holds as they are. r²SCAN+rVV10 in our DFT code (PAW, 480 eV, dipole correction) relaxed up to 6 Å on each side of the interface, and the same atoms of each slab alone, for up to three pairs of endings. The values are those of the pair with the highest work of separation less the cost of its two cuts, which is the potential's less what the bare slabs gain in DFT. Band edges are those of the unstrained bulk crystals in HSE06, plus any spin–orbit shift from r²SCAN in VASP, lined up by the atoms' potentials in each slab's middle, and followed to the interface along any field there.", "check_against_measurements": {"summary": "The valence offsets were compared with published measurements on 103 pairs, whatever face was measured, and the conduction offsets on 40, many of them derived from measured gaps. They were 0.91 and 0.93 eV off (root mean square). Half of the valence offsets were within 0.38 eV, but 19 missed by over 1 eV, and the worst by 3.9 eV. Sorted afterwards, those with a face that is said to be made neutral by a partly filled plane, or with a warning of a field, did no better than predicting no change, and those with a gap of over 6 eV were about 1.2 eV off. The work and the dipole are unchecked. About a fifth of the library was added after this comparison: most of its magnets, ordered alloys and semimetals, every crystal of over 24 atoms, and those with Pr, Nd or a noble gas.", "properties": {"valence offset": {"bar": "missed, with a mean error in a change of 0.92 eV, against a bar of 0.35 and 1.76 for predicting no change", "least_change_taken_as_resolved": "0.95 eV"}, "conduction offset": {"bar": "missed, with a mean error in a change of 0.70 eV, against a bar of 0.35 and 1.42 for predicting no change", "least_change_taken_as_resolved": "0.95 eV"}}}, "known_limit": "Our DFT code often warns that a k-mesh, which is shifted off Γ, lacks the crystal's symmetry. For 107 bulk crystals with that warning, the HSE06 gaps were within 0.1 eV of VASP's. Its effect on the slabs is untested.", "warnings": ["Nothing tests how far the two crystals would react in time, or whether this interface could be grown. Other faces, endings or oxygen contents can give very different values."], "caution": "Some of these results are doubtful; see the notes after them.", "substrate": {"formula": "K2PtCl6", "space_group": "Fm-3m", "lattice_lengths_A": [9.662, 9.662, 9.662], "face": "(100)", "cells_in_the_ending": 1, "outer_planes_before_relaxing": "KCl, PtCl₄ at 2.4 Å (the cut goes through a plane of K₂Cl₂, and leaves it partly filled, with KCl)", "on_the_relaxed_bare_face": "each element's outermost atom lies at a depth of 0.0 Å for Cl, 0.5 Å for K and 2.3 Å for Pt", "hse06_gap_eV": 2.92, "r2scan_rvv10_gap_without_spin_orbit_coupling_eV": 1.95, "spin_orbit_coupling_included": true, "bare_ionisation_energy_eV": 6.54, "bare_electron_affinity_eV": 3.61}, "film": {"formula": "K2PdCl4", "space_group": "P4/mmm", "lattice_lengths_A": [7.004, 7.004, 4.011], "face": "(001)", "cells_in_the_ending": 1, "outer_planes_before_relaxing": "K, PdCl₄ at 2.0 Å (the cut goes through a plane of K₂, and leaves it partly filled, with K)", "on_the_relaxed_bare_face": "each element's outermost atom lies at a depth of 0.0 Å for K, 1.7 Å for Cl and 1.7 Å for Pd", "note": "The lattice lengths are the unstrained crystal's, and the bare levels the strained film's.", "hse06_gap_eV": 3.05, "r2scan_rvv10_gap_without_spin_orbit_coupling_eV": 1.65, "spin_orbit_coupling_included": true, "bare_ionisation_energy_eV": 4.88, "bare_electron_affinity_eV": 1.83}, "fit": "1 cell of K₂PdCl₄(001) on 1 of K₂PtCl₆(100), with [010] along [011], in 46.7 Å² and 71 atoms; the film is strained by −2.5% and −2.5% in the plane and +1.9% along its normal", "values": {"valence_offset_eV": 0.88, "conduction_offset_eV": 1.01, "work_of_separation_J_per_m2": 0.63, "shortest_distance_across_A": 3.24, "interface_dipole_eV": -0.78, "alignment": "staggered (type II), with the lower conduction edge in K₂PtCl₆ and the higher valence edge in K₂PdCl₄"}, "standard_errors": {}, "definitions": {"valence_offset_eV": "The film's valence edge less the substrate's.", "conduction_offset_eV": "The film's conduction edge less the substrate's.", "work_of_separation_J_per_m2": "The energy to part the interface into two relaxed slabs, with the film still strained.", "shortest_distance_across_A": "The shortest distance between an atom of the substrate and one of the film.", "interface_dipole_eV": "How far joining raises the film's levels against the substrate's, from where a common vacuum level puts them."}, "search": ["the learned potential PET-MAD, with D3's dispersion, relaxed 32 placings, and has a work of separation of 0.67 J/m² for this one", "K₂PtCl₆ ends, before relaxing and in one cell of its face, in KCl, PtCl₄ at 2.4 Å (the cut goes through a plane of K₂Cl₂, and leaves it partly filled, with KCl)", "K₂PdCl₄ ends, before relaxing and in one cell of its face, in K, PdCl₄ at 2.0 Å (the cut goes through a plane of K₂, and leaves it partly filled, with K)"], "other_endings": [], "bonding": "shortest distance across 3.24 Å (Cl–K, the film's atom first); contacts within 1.17 times their covalent radii and 0.7 Å of both atoms' shortest: Cl–K 8.6 per nm² at 3.24 Å, K–Cl 12.9 per nm² at 3.37–3.42 Å", "structure": {"cell_A": [[6.832, 0.0, 0.0], [0.0, 6.832, 0.0], [0.0, 0.0, 53.76]], "symbols": "K Cl Pt Cl Cl Cl Cl Cl K K Cl Pt Cl Cl Cl Cl Cl K K Cl Pt Cl Cl Cl Cl Cl K K Cl Pt Cl Cl Cl Cl Cl K K Pd Cl Cl Cl Cl K K Pd Cl Cl Cl Cl K K Pd Cl Cl Cl Cl K K Pd Cl Cl Cl Cl K K Pd Cl Cl Cl Cl K", "substrate_atoms": 36, "positions_from_the_learned_potential_A": [[3.36, 6.83, 7.55], [3.39, 3.41, 7.08], [3.42, 3.41, 9.44], [1.75, 5.04, 9.49], [5.08, 1.77, 9.45], [1.77, 1.76, 9.5], [5.06, 5.06, 9.45], [3.44, 3.41, 11.76], [0.0, 3.41, 11.87], [3.42, 6.83, 11.95], [6.83, 6.83, 11.99], [0.0, 0.0, 14.33], [5.19, 1.65, 14.33], [1.65, 5.19, 14.33], [5.19, 5.19, 14.33], [1.65, 1.65, 14.33], [0.0, 0.0, 16.65], [3.42, 6.83, 16.74], [-0.0, 3.42, 16.74], [3.42, 3.42, 16.83], [3.42, 3.42, 19.16], [1.77, 5.06, 19.16], [5.06, 1.77, 19.16], [1.77, 1.77, 19.16], [5.06, 5.06, 19.16], [3.42, 3.42, 21.49], [6.83, 3.42, 21.53], [3.41, 0.0, 21.52], [0.0, 0.02, 21.7], [6.83, 0.02, 24.03], [5.14, 1.63, 24.05], [1.69, 5.23, 24.04], [5.22, 5.16, 24.03], [1.61, 1.71, 24.05], [6.83, 0.01, 26.35], [6.83, 3.43, 26.34], [6.83, 3.42, 46.68], [3.42, 3.42, 44.88], [1.8, 5.07, 44.93], [5.04, 1.77, 44.92], [1.78, 1.78, 44.91], [5.05, 5.06, 44.91], [0.0, 3.43, 42.83], [3.42, 0.01, 42.9], [3.42, 3.42, 40.81], [1.81, 5.08, 40.81], [5.03, 1.76, 40.81], [1.76, 1.81, 40.81], [5.08, 5.03, 40.81], [6.83, 3.42, 38.77], [3.42, 0.01, 38.77], [3.42, 3.42, 36.72], [1.81, 5.08, 36.73], [5.03, 1.76, 36.72], [1.76, 1.81, 36.72], [5.08, 5.03, 36.72], [6.83, 3.42, 34.68], [3.42, 0.01, 34.68], [3.42, 3.42, 32.64], [1.81, 5.08, 32.64], [5.03, 1.76, 32.64], [1.76, 1.81, 32.64], [5.08, 5.03, 32.64], [6.83, 3.43, 30.56], [3.41, 0.01, 30.56], [3.42, 3.42, 28.61], [1.79, 5.05, 28.56], [5.04, 1.8, 28.57], [1.79, 1.8, 28.56], [5.04, 5.05, 28.57], [3.42, 0.01, 26.34]], "relaxed_positions_A": [[3.36, 6.83, 7.55], [3.39, 3.41, 7.08], [3.42, 3.41, 9.44], [1.75, 5.04, 9.49], [5.08, 1.77, 9.45], [1.77, 1.76, 9.5], [5.06, 5.06, 9.45], [3.44, 3.41, 11.76], [0.0, 3.41, 11.87], [3.42, 6.83, 11.95], [6.83, 6.83, 11.99], [0.0, 0.0, 14.33], [5.19, 1.65, 14.33], [1.65, 5.19, 14.33], [5.19, 5.19, 14.33], [1.65, 1.65, 14.33], [0.0, 0.0, 16.65], [3.42, 6.83, 16.74], [0.0, 3.42, 16.74], [3.42, 3.42, 16.83], [3.42, 3.42, 19.16], [1.77, 5.06, 19.16], [5.06, 1.77, 19.16], [1.77, 1.77, 19.16], [5.06, 5.06, 19.16], [3.42, 3.42, 21.48], [6.83, 3.42, 21.57], [3.42, 0.0, 21.57], [0.0, 0.01, 21.67], [6.83, 0.01, 24.0], [5.16, 1.63, 24.01], [1.67, 5.22, 24.01], [5.21, 5.17, 24.01], [1.62, 1.68, 24.02], [6.83, 0.01, 26.31], [6.83, 3.42, 26.4], [6.83, 3.42, 46.67], [3.41, 3.42, 44.87], [1.8, 5.07, 44.92], [5.04, 1.77, 44.91], [1.78, 1.79, 44.9], [5.05, 5.06, 44.9], [-0.0, 3.43, 42.82], [3.41, 0.01, 42.89], [3.42, 3.42, 40.8], [1.81, 5.08, 40.81], [5.02, 1.76, 40.8], [1.76, 1.82, 40.8], [5.08, 5.03, 40.8], [6.83, 3.42, 38.76], [3.42, 0.01, 38.76], [3.42, 3.42, 36.72], [1.81, 5.08, 36.72], [5.02, 1.76, 36.72], [1.76, 1.82, 36.72], [5.08, 5.03, 36.71], [6.83, 3.42, 34.67], [3.42, 0.01, 34.67], [3.42, 3.42, 32.63], [1.81, 5.08, 32.63], [5.02, 1.76, 32.63], [1.76, 1.82, 32.63], [5.08, 5.03, 32.63], [6.83, 3.42, 30.58], [3.41, 0.01, 30.58], [3.41, 3.42, 28.6], [1.79, 5.05, 28.56], [5.04, 1.8, 28.56], [1.79, 1.8, 28.56], [5.04, 5.05, 28.56], [3.42, 0.01, 26.4]], "largest_force_eV_per_A": 0.029}, "notes_on_the_results": {"warnings": ["K₂PtCl₆'s bare levels, and so the dipole, are those of its partly filled plane, and may be far from a real surface's. So may the line-up, where the crystals hardly bond.", "K₂PdCl₄'s bare levels, and so the dipole, are those of its partly filled plane, and may be far from a real surface's. So may the line-up, where the crystals hardly bond."]}, "run_times": ["structure search with the learned potential PET-MAD and D3 (71 atoms): 208 s on 16 vCPUs (AMD EPYC).", "r²SCAN+rVV10 potentials and edges of a bulk crystal in our DFT code, 2 runs (7 to 9 atoms): 6 to 11 s each on 16 vCPUs (AMD EPYC, Intel Xeon).", "HSE06 band edges of a bulk crystal in our DFT code, 2 runs (7 to 9 atoms): 6 to 14 s each on 16 vCPUs (AMD EPYC).", "r²SCAN+rVV10 relaxation of a slab in our DFT code, 3 runs (35 to 71 atoms): 41 to 119 s each on 16 vCPUs (Intel Xeon).", "r²SCAN+rVV10 single point of a slab in our DFT code, 3 runs (35 to 71 atoms): 40 to 92 s each on 16 vCPUs (Intel Xeon)."]}